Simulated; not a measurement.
{"formula": "Cu6GeMoS8", "space_group": "P6_3mc", "property": "effective masses", "method": {"name": "r²SCAN without spin–orbit coupling or phonons, as the bare bands' conductivity masses, averaged over each edge's carriers at 300 K", "program": "The DFT code and BoltzTraP2 26.3.1"}, "notes": ["A carrier's mass is the harmonic mean over directions.", "The distance to the next band is the least at one k-point, among the states within 0.1 eV of the edge.", "Spin–orbit coupling splits a degenerate valence top, and can make the holes' density-of-states mass lighter.", "The calculated cell is nearly 4 copies of a smaller one. That folds the bands, so the next band can be the same one, brought from another wavevector.", "The remaining notes are on the crystal's structure and ground state.", "r²SCAN puts Cu's and Ag's filled d levels too high, so such a compound's gap is typically 0.6 to 1.1 eV too narrow, and can close."], "caution": "Some of these results are doubtful; see the notes after them.", "structure": {"cell": {"a": 7.507, "c": 12.339}, "sites": [["Cu", "6c", 0.1621, 0.8379, 0], ["Cu", "6c", 0.4975, 0.5025, 0.2497], ["Ge", "2a", 0, 0, 0.2476], ["Mo", "2b", "1/3", "2/3", 0.8767], ["S", "2a", 0, 0, 0.4295], ["S", "2b", "1/3", "2/3", 0.6942], ["S", "6c", 0.1641, 0.8359, 0.1856], ["S", "6c", 0.497, 0.503, 0.9367]], "relaxed_in": "r²SCAN", "starting_structure": "a guess, made by putting other elements into another crystal's structure, and relaxing or resizing it with learned potentials"}, "values": {"electron_mass_mₑ": 6.9, "electron_masses_by_direction_mₑ": {"in the ab plane": 5.9, "along c": 10}, "electron_density_of_states_mass_mₑ": 12, "effective_density_of_conduction_states_at_300_K_per_cm3": 1.1e+21, "distance_to_the_next_conduction_band_eV": 0.0, "hole_mass_mₑ": 1.5, "hole_masses_by_direction_mₑ": {"in the ab plane": 1.7, "along c": 1.3}, "hole_density_of_states_mass_mₑ": 2.9, "effective_density_of_valence_states_at_300_K_per_cm3": 1.3e+20, "distance_to_the_next_valence_band_eV": 0.0}, "ground_state": {"method": "r²SCAN", "program": "dft", "energy_above_hull_meV_per_atom": 0, "magnetic_order": "none"}, "notes_on_the_results": {"notes": ["Two bands meet at the valence top, to within 5 meV."], "on_the_method": {"known_error": "We have no test on bands as narrow as its electrons', whose masses depend strongly on the functional, and whose real carriers often hop as small polarons, while in our tests the holes' masses of nine semiconductors were 13% off HSE06's."}}, "run_times": {"this_property": ["r²SCAN single point with band energies, 5 runs (32 atoms, 18 k-points): from 20 s (bands at 21 k-points) to 4.3 min (bands at 320 k-points) on 16 vCPUs (AMD EPYC), summing to 11 min.", "r²SCAN single point with band energies, 2 runs (32 atoms, 18 k-points): 31 s (bands at 3 k-points) and 34 s (bands at 1 k-point) on 4 vCPUs (AMD EPYC).", "BoltzTraP2, band interpolation and Boltzmann transport (32 atoms, 16 bands, 165 irreducible k-points): 19 s on 4 vCPUs (AMD EPYC).", "Together these used 3.0 vCPU-hours."]}}